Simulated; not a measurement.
{"formula": "SnGe2O4", "space_group": "P4_2/mbc", "property": "infrared spectrum", "method": {"name": "r²SCAN, from the harmonic vibrations at Γ and the Born charges", "program": "dft", "known_error": "In our tests of r²SCAN on 200 measured infrared and Raman lines of 41 crystals, half of the frequencies were within 1.6% and nine in ten within 7%, soft ones worst, but no intensity was compared with a measurement."}, "notes": ["By symmetry, the optical modes are 5A1g + 7B1g + 5B2g + 9Eg, seen in Raman spectra alone; 4A2u + 12Eu, seen in infrared spectra alone; and 3A1u + 7A2g + 5B1u + 3B2u, seen in neither.", "Only a few kinds of bond are examined in naming a mode's motion, so it may also stretch others.", "The lines are at their harmonic, transverse frequencies. Stability away from Γ wasn't calculated. Intensities are areas, averaged over directions and for a mole of the formula as it's written. A relative one has the largest as 100, and is null where symmetry forbids the line. Brackets give the direction of the field that is absorbed. Only the main shares of the kinetic energy are given.", "The values leave out spin–orbit coupling.", "The remaining notes are on the crystal's structure and ground state.", "The gap in r²SCAN is typically 20 to 30% too narrow, by our tests."], "caution": "Some of these results are doubtful; see the notes after them.", "structure": {"cell": {"a": 8.339, "c": 6.073}, "sites": [["Sn", "4d", 0, 0.5, 0.25], ["Ge", "8h", 0.1585, 0.1711, 0], ["O", "8g", 0.3236, 0.8236, 0.25], ["O", "8h", 0.1082, 0.6269, 0]], "relaxed_in": "r²SCAN", "starting_structure": "a guess, made by putting other elements into another crystal's structure, and relaxing or resizing it with learned potentials"}, "values": {"infrared_active_lines": 16, "strongest_line_cm-1": 482, "its_intensity_km_per_mol": 1977, "total_intensity_km_per_mol": 5863, "highest_polar_longitudinal_frequency_cm-1": 628, "lines": [{"frequency_cm-1": 75, "symmetry": "Eg", "relative_intensity": null, "raman_active": true, "kinetic_energy": "Ge 72%, Sn 17%"}, {"frequency_cm-1": 76, "symmetry": "B1g", "relative_intensity": null, "raman_active": true, "kinetic_energy": "Ge 73%, O 27%"}, {"frequency_cm-1": 89, "symmetry": "B1u", "relative_intensity": null, "raman_active": false, "kinetic_energy": "Ge 43%, Sn 41%, O 16%"}, {"frequency_cm-1": 100, "symmetry": "Eg", "relative_intensity": null, "raman_active": true, "kinetic_energy": "Sn 52%, Ge 41%"}, {"frequency_cm-1": 101, "symmetry": "B1u", "relative_intensity": null, "raman_active": false, "kinetic_energy": "Ge 50%, Sn 41%"}, {"frequency_cm-1": 103, "symmetry": "Eu (⊥ c)", "relative_intensity": 3, "raman_active": false, "kinetic_energy": "Ge 60%, Sn 24%, O 17%"}, {"frequency_cm-1": 120, "symmetry": "A2u (∥ c)", "relative_intensity": 2, "raman_active": false, "kinetic_energy": "Ge 49%, Sn 38%"}, {"frequency_cm-1": 122, "symmetry": "Eu (⊥ c)", "relative_intensity": 0, "raman_active": false, "kinetic_energy": "Ge 55%, Sn 33%"}, {"frequency_cm-1": 122, "symmetry": "A2g", "relative_intensity": null, "raman_active": false, "kinetic_energy": "Ge 77%, O 23%"}, {"frequency_cm-1": 140, "symmetry": "A2g", "relative_intensity": null, "raman_active": false, "kinetic_energy": "Ge 84%"}, {"frequency_cm-1": 145, "symmetry": "Eg", "relative_intensity": null, "raman_active": true, "kinetic_energy": "Sn 74%"}, {"frequency_cm-1": 157, "symmetry": "B1g", "relative_intensity": null, "raman_active": true, "kinetic_energy": "Ge 98%"}, {"frequency_cm-1": 160, "symmetry": "B2g", "relative_intensity": null, "raman_active": true, "kinetic_energy": "Ge 80%, O 20%"}, {"frequency_cm-1": 161, "symmetry": "A1g", "relative_intensity": null, "raman_active": true, "kinetic_energy": "Ge 85%"}, {"frequency_cm-1": 166, "symmetry": "Eu (⊥ c)", "relative_intensity": 0, "raman_active": false, "kinetic_energy": "Ge 73%, O 21%"}, {"frequency_cm-1": 189, "symmetry": "Eu (⊥ c)", "relative_intensity": 0, "raman_active": false, "kinetic_energy": "Ge 53%, Sn 24%, O 23%"}, {"frequency_cm-1": 198, "symmetry": "B2u", "relative_intensity": null, "raman_active": false, "kinetic_energy": "Ge 98%"}, {"frequency_cm-1": 201, "symmetry": "B1u", "relative_intensity": null, "raman_active": false, "kinetic_energy": "O 100%"}, {"frequency_cm-1": 204, "symmetry": "Eg", "relative_intensity": null, "raman_active": true, "kinetic_energy": "O 87%"}, {"frequency_cm-1": 205, "symmetry": "A1g", "relative_intensity": null, "raman_active": true, "kinetic_energy": "Ge 83%, O 17%"}, {"frequency_cm-1": 206, "symmetry": "A1u", "relative_intensity": null, "raman_active": false, "kinetic_energy": "Ge 100%"}, {"frequency_cm-1": 212, "symmetry": "A2u (∥ c)", "relative_intensity": 7, "raman_active": false, "kinetic_energy": "O 90%"}, {"frequency_cm-1": 223, "symmetry": "B2g", "relative_intensity": null, "raman_active": true, "kinetic_energy": "Ge 93%"}, {"frequency_cm-1": 226, "symmetry": "A2g", "relative_intensity": null, "raman_active": false, "kinetic_energy": "O 73%, Sn 19%"}, {"frequency_cm-1": 238, "symmetry": "Eg", "relative_intensity": null, "raman_active": true, "kinetic_energy": "Ge 67%, Sn 31%"}, {"frequency_cm-1": 246, "symmetry": "B1g", "relative_intensity": null, "raman_active": true, "kinetic_energy": "O 55%, Sn 37%"}, {"frequency_cm-1": 246, "symmetry": "Eu (⊥ c)", "relative_intensity": 21, "raman_active": false, "kinetic_energy": "Ge 59%, Sn 21%, O 20%"}, {"frequency_cm-1": 291, "symmetry": "Eu (⊥ c)", "relative_intensity": 5, "raman_active": false, "kinetic_energy": "O 67%, Ge 20%"}, {"frequency_cm-1": 299, "symmetry": "A1g", "relative_intensity": null, "raman_active": true, "kinetic_energy": "O 72%, Ge 28%"}, {"frequency_cm-1": 303, "symmetry": "B1g", "relative_intensity": null, "raman_active": true, "kinetic_energy": "O 97%"}, {"frequency_cm-1": 337, "symmetry": "B1u", "relative_intensity": null, "raman_active": false, "kinetic_energy": "O 88%", "motion": "stretches Ge–O"}, {"frequency_cm-1": 338, "symmetry": "Eg", "relative_intensity": null, "raman_active": true, "kinetic_energy": "O 92%", "motion": "stretches Ge–O"}, {"frequency_cm-1": 339, "symmetry": "A2g", "relative_intensity": null, "raman_active": false, "kinetic_energy": "O 75%, Sn 21%"}, {"frequency_cm-1": 340, "symmetry": "Eu (⊥ c)", "relative_intensity": 44, "raman_active": false, "kinetic_energy": "O 76%, Ge 15%"}, {"frequency_cm-1": 344, "symmetry": "B1g", "relative_intensity": null, "raman_active": true, "kinetic_energy": "Sn 53%, O 33%"}, {"frequency_cm-1": 348, "symmetry": "A2u (∥ c)", "relative_intensity": 86, "raman_active": false, "kinetic_energy": "O 92%", "motion": "stretches Ge–O"}, {"frequency_cm-1": 351, "symmetry": "A2g", "relative_intensity": null, "raman_active": false, "kinetic_energy": "Sn 43%, O 42%, Ge 16%", "motion": "stretches Ge–O"}, {"frequency_cm-1": 351, "symmetry": "Eu (⊥ c)", "relative_intensity": 1, "raman_active": false, "kinetic_energy": "O 77%"}, {"frequency_cm-1": 364, "symmetry": "B2g", "relative_intensity": null, "raman_active": true, "kinetic_energy": "O 80%, Ge 20%"}, {"frequency_cm-1": 410, "symmetry": "A1u", "relative_intensity": null, "raman_active": false, "kinetic_energy": "O 100%", "motion": "stretches Sn–O"}, {"frequency_cm-1": 436, "symmetry": "Eu (⊥ c)", "relative_intensity": 5, "raman_active": false, "kinetic_energy": "O 96%", "motion": "stretches Ge–O and Sn–O"}, {"frequency_cm-1": 443, "symmetry": "Eg", "relative_intensity": null, "raman_active": true, "kinetic_energy": "O 99%", "motion": "stretches Sn–O"}, {"frequency_cm-1": 451, "symmetry": "A1g", "relative_intensity": null, "raman_active": true, "kinetic_energy": "O 98%", "motion": "stretches Sn–O"}, {"frequency_cm-1": 467, "symmetry": "B2u", "relative_intensity": null, "raman_active": false, "kinetic_energy": "O 100%", "motion": "stretches Sn–O"}, {"frequency_cm-1": 482, "symmetry": "Eu (⊥ c)", "relative_intensity": 100, "raman_active": false, "kinetic_energy": "O 89%", "motion": "stretches Sn–O"}, {"frequency_cm-1": 491, "symmetry": "Eg", "relative_intensity": null, "raman_active": true, "kinetic_energy": "O 93%", "motion": "stretches Sn–O"}, {"frequency_cm-1": 493, "symmetry": "A2u (∥ c)", "relative_intensity": 18, "raman_active": false, "kinetic_energy": "O 86%", "motion": "stretches Sn–O"}, {"frequency_cm-1": 498, "symmetry": "B1u", "relative_intensity": null, "raman_active": false, "kinetic_energy": "O 87%", "motion": "stretches Sn–O"}, {"frequency_cm-1": 498, "symmetry": "A2g", "relative_intensity": null, "raman_active": false, "kinetic_energy": "O 85%", "motion": "stretches Ge–O and Sn–O"}, {"frequency_cm-1": 523, "symmetry": "B1g", "relative_intensity": null, "raman_active": true, "kinetic_energy": "O 93%", "motion": "stretches Ge–O"}, {"frequency_cm-1": 539, "symmetry": "Eu (⊥ c)", "relative_intensity": 1, "raman_active": false, "kinetic_energy": "O 94%", "motion": "stretches Ge–O"}, {"frequency_cm-1": 552, "symmetry": "B2g", "relative_intensity": null, "raman_active": true, "kinetic_energy": "O 98%", "motion": "stretches Sn–O"}, {"frequency_cm-1": 559, "symmetry": "Eg", "relative_intensity": null, "raman_active": true, "kinetic_energy": "O 95%", "motion": "stretches Sn–O"}, {"frequency_cm-1": 581, "symmetry": "Eu (⊥ c)", "relative_intensity": 2, "raman_active": false, "kinetic_energy": "O 88%", "motion": "stretches Sn–O"}, {"frequency_cm-1": 587, "symmetry": "B1g", "relative_intensity": null, "raman_active": true, "kinetic_energy": "O 93%", "motion": "stretches Sn–O and Ge–O"}, {"frequency_cm-1": 592, "symmetry": "B2u", "relative_intensity": null, "raman_active": false, "kinetic_energy": "O 99%", "motion": "stretches Sn–O"}, {"frequency_cm-1": 609, "symmetry": "A1u", "relative_intensity": null, "raman_active": false, "kinetic_energy": "O 100%", "motion": "stretches Sn–O"}, {"frequency_cm-1": 632, "symmetry": "A2g", "relative_intensity": null, "raman_active": false, "kinetic_energy": "O 94%", "motion": "stretches Ge–O"}, {"frequency_cm-1": 645, "symmetry": "A1g", "relative_intensity": null, "raman_active": true, "kinetic_energy": "O 98%", "motion": "stretches Sn–O and Ge–O"}, {"frequency_cm-1": 657, "symmetry": "B2g", "relative_intensity": null, "raman_active": true, "kinetic_energy": "O 96%", "motion": "stretches Ge–O and Sn–O"}]}, "ground_state": {"method": "r²SCAN", "program": "dft", "energy_above_hull_meV_per_atom": 142, "magnetic_order": "none"}, "notes_on_the_results": {"notes": ["The second strongest line, at 348 cm⁻¹, is 86% as strong as the strongest, so a small error could make them change places.", "The Born charges, as means over directions and each element's atoms, are 4.10 for Sn, 2.64 for Ge and −2.35 for O. A line's dipole needn't follow from the mean Born charges, since their principal values run from 1.91 to 3.19 for Ge and from −3.83 to −0.94 for O."]}, "run_times": {"this_property": ["r²SCAN DFPT Γ-point phonons, permittivity and Born charges with their ground state (28 atoms, 54 k-points, further k-points of its own for the field's response): 3.9 min on 16 vCPUs (Intel Xeon)."]}}